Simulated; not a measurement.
{"series": "Diffusion of Se along interfaces of Rh (fcc)", "what_changes": "the liner or cap", "about": "These values are gathered from the members' own records, and the series may have further members that aren't given here. A pair of members is compared in the methods that have both. The methods disagree on it if two put it in opposite orders, each by more than any stated margin, and it's otherwise too close to tell if one is within that margin. Signs are counted likewise. A percentage is null where the mean size is within the margin. Agreement between methods doesn't show that they're right.", "quantities": [{"quantity": "activation energy in the easiest direction, in eV", "methods_and_checks": ["r²SCAN forms and saddles in the DFT code, from a learned potential's search, with the other methods as single points on those structures, scaled to their own lattices. They're at 0 K, with one defect in a small periodic cell. Each activation energy counts from the lowest state in its own cell, so an interface that binds the mover can have a higher one than the crystal and still carry more. H, B, C, N and O were made to travel only as interstitials. Guests weren't tried inside the liner or cap. This sort missed its lab check, of activation energies along wires' interfaces. Differences between liners or caps were off by 0.39 eV, or 128% of their measured size. Real liners and caps are often amorphous, and ours are crystals."], "members": [{"member": "coincidence interface of Rh(111) with Al-terminated α-Al2O3(0001)", "r²SCAN": 1.81, "PBEsol": 1.98, "RPBE": 1.65}, {"member": "coincidence interface of Rh(111) with O-terminated α-quartz SiO2(0001)", "r²SCAN": 2.5, "PBEsol": 2.51, "RPBE": 2.23}, {"member": "coincidence interface of Rh(111) with Ti-terminated TiN(111)", "note": "For Se in place of Rh, with one Rh vacancy, at the interface: the host can rebuild around it into a structure that is 0.14 eV lower in r²SCAN, at the relaxations' settings. That was set aside, so its forms here are only metastable, and a route through rebuilt ones might have a lower top.", "r²SCAN": 2.68, "PBEsol": 3.06, "RPBE": 2.55}, {"member": "coincidence interface of Rh(111) with β-Si3N4(0001)", "r²SCAN": 2.93, "PBEsol": 3.16, "RPBE": 2.69}], "agreement": {"margin": 0.05, "all methods": {"on_each_member's_sign": {"agree": 4, "disagree": 0}, "on_each_pair's_order": {"agree": 6, "disagree": 0}}, "PBEsol against r²SCAN": {"on_each_member's_sign": {"agree": 4, "disagree": 0}, "on_each_pair's_order": {"agree": 6, "disagree": 0}, "mean_difference": 0.197, "mean_absolute_difference_as_percent_of_the_mean_size": 8.0, "mean_absolute_difference_in_changes_between_members_as_percent_of_their_mean_size": 33.1}, "RPBE against r²SCAN": {"on_each_member's_sign": {"agree": 4, "disagree": 0}, "on_each_pair's_order": {"agree": 6, "disagree": 0}, "mean_difference": -0.2, "mean_absolute_difference_as_percent_of_the_mean_size": 8.1, "mean_absolute_difference_in_changes_between_members_as_percent_of_their_mean_size": 14.1}}}, {"quantity": "segregation energy of the lowest state, in eV (negative where it's bound)", "methods_and_checks": ["r²SCAN forms and saddles in the DFT code, from a learned potential's search, with the other methods as single points on those structures, scaled to their own lattices. They're at 0 K, with one defect in a small periodic cell. Each activation energy counts from the lowest state in its own cell, so an interface that binds the mover can have a higher one than the crystal and still carry more. H, B, C, N and O were made to travel only as interstitials. Guests weren't tried inside the liner or cap. This sort missed its lab check, of activation energies along wires' interfaces. Differences between liners or caps were off by 0.39 eV, or 128% of their measured size. Real liners and caps are often amorphous, and ours are crystals."], "members": [{"member": "coincidence interface of Rh(111) with Al-terminated α-Al2O3(0001)", "r²SCAN": -0.94, "PBEsol": -0.94, "RPBE": -0.93}, {"member": "coincidence interface of Rh(111) with O-terminated α-quartz SiO2(0001)", "r²SCAN": -1.98, "PBEsol": -1.86, "RPBE": -2.0}, {"member": "coincidence interface of Rh(111) with Ti-terminated TiN(111)", "note": "For Se in place of Rh, with one Rh vacancy, at the interface: the host can rebuild around it into a structure that is 0.14 eV lower in r²SCAN, at the relaxations' settings. That was set aside, so its forms here are only metastable, and a route through rebuilt ones might have a lower top.", "r²SCAN": -0.43, "PBEsol": -0.47, "RPBE": -0.38}, {"member": "coincidence interface of Rh(111) with β-Si3N4(0001)", "r²SCAN": -1.88, "PBEsol": -1.79, "RPBE": -1.69}], "agreement": {"margin": 0.05, "all methods": {"on_each_member's_sign": {"agree": 4, "disagree": 0}, "on_each_pair's_order": {"agree": 6, "disagree": 0}}, "PBEsol against r²SCAN": {"on_each_member's_sign": {"agree": 4, "disagree": 0}, "on_each_pair's_order": {"agree": 6, "disagree": 0}, "mean_difference": 0.0425, "mean_absolute_difference_as_percent_of_the_mean_size": 4.8, "mean_absolute_difference_in_changes_between_members_as_percent_of_their_mean_size": 10.2}, "RPBE against r²SCAN": {"on_each_member's_sign": {"agree": 4, "disagree": 0}, "on_each_pair's_order": {"agree": 6, "disagree": 0}, "mean_difference": 0.0575, "mean_absolute_difference_as_percent_of_the_mean_size": 5.2, "mean_absolute_difference_in_changes_between_members_as_percent_of_their_mean_size": 12.0}}}, {"quantity": "activation energy in the easiest direction less the perfect crystal's, in eV", "methods_and_checks": ["r²SCAN forms and saddles in the DFT code, from a learned potential's search, with the other methods as single points on those structures, scaled to their own lattices. They're at 0 K, with one defect in a small periodic cell. Each activation energy counts from the lowest state in its own cell, so an interface that binds the mover can have a higher one than the crystal and still carry more. H, B, C, N and O were made to travel only as interstitials. Guests weren't tried inside the liner or cap. This sort missed its lab check, of activation energies along wires' interfaces. Differences between liners or caps were off by 0.39 eV, or 128% of their measured size. Real liners and caps are often amorphous, and ours are crystals."], "members": [{"member": "coincidence interface of Rh(111) with Al-terminated α-Al2O3(0001)", "r²SCAN": -0.81, "PBEsol": -1.04, "RPBE": -0.84}, {"member": "coincidence interface of Rh(111) with O-terminated α-quartz SiO2(0001)", "r²SCAN": -0.12, "PBEsol": -0.52, "RPBE": -0.26}, {"member": "coincidence interface of Rh(111) with Ti-terminated TiN(111)", "note": "For Se in place of Rh, with one Rh vacancy, at the interface: the host can rebuild around it into a structure that is 0.14 eV lower in r²SCAN, at the relaxations' settings. That was set aside, so its forms here are only metastable, and a route through rebuilt ones might have a lower top.", "r²SCAN": 0.06, "PBEsol": 0.03, "RPBE": 0.06}, {"member": "coincidence interface of Rh(111) with β-Si3N4(0001)", "r²SCAN": 0.31, "PBEsol": 0.13, "RPBE": 0.2}], "agreement": {"margin": 0.05, "all methods": {"on_each_member's_sign": {"agree": 3, "disagree": 0, "too_close_to_tell": 1}, "on_each_pair's_order": {"agree": 6, "disagree": 0}}, "PBEsol against r²SCAN": {"on_each_member's_sign": {"agree": 3, "disagree": 0, "too_close_to_tell": 1}, "on_each_pair's_order": {"agree": 6, "disagree": 0}, "mean_difference": -0.21, "mean_absolute_difference_as_percent_of_the_mean_size": 64.6, "mean_absolute_difference_in_changes_between_members_as_percent_of_their_mean_size": 32.8}, "RPBE against r²SCAN": {"on_each_member's_sign": {"agree": 4, "disagree": 0}, "on_each_pair's_order": {"agree": 6, "disagree": 0}, "mean_difference": -0.07, "mean_absolute_difference_as_percent_of_the_mean_size": 21.5, "mean_absolute_difference_in_changes_between_members_as_percent_of_their_mean_size": 14.1}}}, {"quantity": "activation energy of that mover's dilute flux in the easiest direction less the perfect crystal's, in eV (with the segregation energy counted)", "methods_and_checks": ["r²SCAN forms and saddles in the DFT code, from a learned potential's search, with the other methods as single points on those structures, scaled to their own lattices. They're at 0 K, with one defect in a small periodic cell. Each activation energy counts from the lowest state in its own cell, so an interface that binds the mover can have a higher one than the crystal and still carry more. H, B, C, N and O were made to travel only as interstitials. Guests weren't tried inside the liner or cap. This sort missed its lab check, of activation energies along wires' interfaces. Differences between liners or caps were off by 0.39 eV, or 128% of their measured size. Real liners and caps are often amorphous, and ours are crystals."], "members": [{"member": "coincidence interface of Rh(111) with Al-terminated α-Al2O3(0001)", "r²SCAN": -1.75, "PBEsol": -1.99, "RPBE": -1.77}, {"member": "coincidence interface of Rh(111) with O-terminated α-quartz SiO2(0001)", "r²SCAN": -2.1, "PBEsol": -2.37, "RPBE": -2.26}, {"member": "coincidence interface of Rh(111) with Ti-terminated TiN(111)", "note": "For Se in place of Rh, with one Rh vacancy, at the interface: the host can rebuild around it into a structure that is 0.14 eV lower in r²SCAN, at the relaxations' settings. That was set aside, so its forms here are only metastable, and a route through rebuilt ones might have a lower top.", "r²SCAN": -0.37, "PBEsol": -0.44, "RPBE": -0.32}, {"member": "coincidence interface of Rh(111) with β-Si3N4(0001)", "r²SCAN": -1.57, "PBEsol": -1.66, "RPBE": -1.49}], "agreement": {"margin": 0.05, "all methods": {"on_each_member's_sign": {"agree": 4, "disagree": 0}, "on_each_pair's_order": {"agree": 6, "disagree": 0}}, "PBEsol against r²SCAN": {"on_each_member's_sign": {"agree": 4, "disagree": 0}, "on_each_pair's_order": {"agree": 6, "disagree": 0}, "mean_difference": -0.167, "mean_absolute_difference_as_percent_of_the_mean_size": 11.6, "mean_absolute_difference_in_changes_between_members_as_percent_of_their_mean_size": 14.0}, "RPBE against r²SCAN": {"on_each_member's_sign": {"agree": 4, "disagree": 0}, "on_each_pair's_order": {"agree": 6, "disagree": 0}, "mean_difference": -0.0125, "mean_absolute_difference_as_percent_of_the_mean_size": 5.4, "mean_absolute_difference_in_changes_between_members_as_percent_of_their_mean_size": 14.7}}}]}